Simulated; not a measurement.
{"formula": "FrSc5S8", "space_group": "C2/m", "property": "Bader charges", "method": {"name": "r²SCAN, with Bader's analysis of the density", "program": "our DFT code", "known_error": "In our tests on over 100 crystals, our DFT code's and VASP's mean charges of an element differed by 0.01 e in the median, and by about 0.3 e at most, in perchlorates, where our DFT code's match a calculation with all the electrons."}, "notes": ["Sites are numbered by element in the order of the structure's list, and are given only where an element's atoms differ by 0.05 e or more.", "A Bader charge is not an oxidation state: in a salt it's usually smaller, and in an alloy it also counts how the atoms share the space.", "Our own script averages the atoms' charges, and gives any maximum of the density on a bond between two like atoms of a non-metal or metalloid to those atoms.", "The values leave out spin–orbit coupling.", "The remaining notes are on the crystal's structure and ground state.", "Nearly all the compounds of Fr from which the hull is built are copies of like elements' compounds, so a missing competing phase is likelier than usual.", "The gap in r²SCAN is typically 20 to 30% too narrow, by our tests."], "structure": {"cell": {"a": 19.185, "b": 3.752, "c": 9.375, "beta": 104.47}, "sites": [["Fr", "2a", 0, 0, 0], ["Sc", "2d", 0, 0.5, 0.5], ["Sc", "4i", 0.1577, 0, 0.4672], ["Sc", "4i", 0.2051, 0, 0.8414], ["S", "4i", 0.0779, 0, 0.6502], ["S", "4i", 0.2653, 0, 0.3462], ["S", "4i", 0.3297, 0, 0.0123], ["S", "4i", 0.4139, 0, 0.6723]], "relaxed_in": "r²SCAN", "starting_structure": "a guess, made by putting other elements into another crystal's structure, with its cell estimated from like compounds, by learned potentials and a fit to DFT's volumes"}, "values": {"mean_charges_e": {"Fr": 0.85, "Sc": 1.87, "S": -1.28}, "charges_of_unlike_sites_e": {"S1": -1.28, "S2": -1.34, "S3": -1.23, "S4": -1.25}, "mean_basin_volumes_Å3": {"Fr": 38.7, "Sc": 10.2, "S": 29.6}}, "ground_state": {"method": "r²SCAN", "program": "our DFT code", "energy_above_hull_meV_per_atom": 0, "magnetic_order": "none"}, "run_times": {"this_property": ["Our DFT code, r²SCAN single point with Bader charges (14 atoms, 144 k-points): 19 s on 16 vCPUs (Intel Xeon)."]}}